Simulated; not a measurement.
{"series": "Pairs of Mg on a site of Si with a defect on a site of Si in β-Si3N4, at the charge -1", "what_changes": "the partner", "about": "These values are gathered from the members' own records, and the series may have further members that aren't given here. A pair of members is compared in the methods that have both. The methods disagree on it if two put it in opposite orders, each by more than any stated margin, and it's otherwise too close to tell if one is within that margin. Signs are counted likewise. A percentage is null where the mean size is within the margin. Agreement between methods doesn't show that they're right.", "quantities": [{"quantity": "the relaxation volume with the Fermi level tied to the valence band's edge, in Å³", "methods_and_checks": ["Plane-wave PAW DFT, from supercells' stresses, with each method on its own lattice. Against measurements, and as a share of their mean size, HSE06 missed the volumes of 12 dopants in Si, Ge, GaAs and diamond by 20% on average, the pressure shifts of 16 levels in Si, Ge, GaAs and InP by 19%, and the traceless dipoles of 6 defects in Si and diamond by 26%, with every clear sign right. Most of those levels' shifts are largely the band's own. No other host was checked, and so no oxide or nitride."], "members": [{"member": "Al on a site of Si", "HSE06": 11.0, "DD-r²SCAN": 10.8, "r²SCAN": 11.4, "HSEsol": 10.5}, {"member": "C on a site of Si", "HSE06": 4.9, "DD-r²SCAN": 4.9, "r²SCAN": 4.9}, {"member": "Hf on a site of Si", "HSE06": 19.7, "DD-r²SCAN": 19.5, "r²SCAN": 19.8}, {"member": "P on a site of Si", "HSE06": 6.3, "DD-r²SCAN": 6.1, "r²SCAN": 6.4}, {"member": "Ti on a site of Si", "HSE06": 16.7, "DD-r²SCAN": 16.6, "r²SCAN": 16.9}], "agreement": {"margin": 0.7, "all methods": {"on_each_member's_sign": {"agree": 5, "disagree": 0}, "on_each_pair's_order": {"agree": 10, "disagree": 0}}, "DD-r²SCAN against HSE06": {"on_each_member's_sign": {"agree": 5, "disagree": 0}, "on_each_pair's_order": {"agree": 10, "disagree": 0}, "mean_difference": -0.14, "mean_absolute_difference_as_percent_of_the_mean_size": 1.2, "mean_absolute_difference_in_changes_between_members_as_percent_of_their_mean_size": 1.3}, "r²SCAN against HSE06": {"on_each_member's_sign": {"agree": 5, "disagree": 0}, "on_each_pair's_order": {"agree": 10, "disagree": 0}, "mean_difference": 0.16, "mean_absolute_difference_as_percent_of_the_mean_size": 1.4, "mean_absolute_difference_in_changes_between_members_as_percent_of_their_mean_size": 2.2}}}]}